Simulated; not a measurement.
{"formula": "Ta3Mn8Ga", "space_group": "P3m1", "property": "magnetic ground state among collinear orders", "method": {"name": "r²SCAN", "program": "dft", "known_error": "On metals of V to Ni other than oxides and halides in our tests, it told rightly whether a magnet has a net moment or is an antiferromagnet in 82 of 96, made strong magnets' net moments 14% too large on average, and gave moments to 13 of 22 that have no magnetic order. Its competing phases and elements may have used any of our builds. Put on one zero, their energies agreed within 0.13 meV per atom in nine of ten, but about one magnetic run in fifty ended in another state."}, "notes": ["The moments are spins alone, and a site's is that within a sphere whose radius is about 0.4 of its atom's shortest bond.", "A label such as Ta1 counts that element's sites, in the structure's order.", "The values with spin–orbit coupling rest on a further run, with no atom moved and the spins started along c. All the others leave it out.", "Plain r²SCAN's moments in the antiferromagnetic metals that we tested were about right where the measured ones are large, but 1 to 2 μB too high where those are about 2 μB or less. Plain r²SCAN also gives moments, small or large, to many metals that have no magnetic order."], "caution": "Some of these results are doubtful; see the notes after them.", "values": {"magnetic_order": "antiferromagnetic", "kind_of_order_is_decided_in_this_method": true, "net_moment_μB_per_formula_unit": 0.0, "site_moments_μB": {"Ta1": [0.17, -0.17], "Ta2": [0.1, -0.1], "Ta3": [0.09, -0.09], "Mn1": [2.39, -2.39], "Mn2": [2.69, -2.69], "Mn3": [2.62, -2.62, 2.43, -2.43], "Mn4": [2.38, -2.38, 2.34, -2.34]}, "with_spin_orbit": {"sizes_of_spin_moments_μB": {"Ta": 0.11, "Mn": {"from": 2.34, "to": 2.69}}}, "without_it_on_the_same_k_points": {"sizes_of_spin_moments_μB": {"Ta": 0.12, "Mn": {"from": 2.34, "to": 2.69}}}, "list_of_orders": [{"order": "the ground state's order (spins opposed in 2/3 of the Mn3–Mn3 pairs at 2.37 Å, all of the Mn1–Mn3 pairs at 2.40 Å, all of the Mn2–Mn4 pairs at 2.42 Å and all of the Mn2–Mn3 pairs at 2.42 Å)", "energy_meV_per_magnetic_atom": -72}, {"order": "spins opposed in 2/3 of the Mn3–Mn3 pairs at 2.37 Å, all of the Mn1–Mn3 pairs at 2.40 Å, all of the Mn2–Mn4 pairs at 2.42 Å and none of the Mn2–Mn3 pairs at 2.42 Å", "energy_meV_per_magnetic_atom": -53}, {"order": "spins opposed in 2/3 of the Mn3–Mn3 pairs at 2.37 Å, none of the Mn1–Mn3 pairs at 2.40 Å, all of the Mn2–Mn4 pairs at 2.42 Å and none of the Mn2–Mn3 pairs at 2.42 Å", "energy_meV_per_magnetic_atom": -52}, {"order": "spins opposed in none of the Mn3–Mn3 pairs at 2.37 Å, none of the Mn1–Mn3 pairs at 2.40 Å, all of the Mn2–Mn4 pairs at 2.42 Å and all of the Mn2–Mn3 pairs at 2.42 Å", "energy_meV_per_magnetic_atom": 0}]}, "structure": {"cell": {"a": 4.899, "c": 7.914}, "sites": [["Ta", "1a", 0, 0, 0], ["Ta", "1a", 0, 0, 0.3687], ["Ta", "1b", "1/3", "2/3", 0.5093], ["Mn", "1c", "2/3", "1/3", 0.426], ["Mn", "1c", "2/3", "1/3", 0.9299], ["Mn", "3d", 0.4945, 0.5055, 0.18], ["Mn", "3d", 0.8374, 0.1626, 0.6814], ["Ga", "1b", "1/3", "2/3", 0.8701]], "relaxed_in": "r²SCAN", "starting_structure": "a guess, made by putting other elements into another crystal's structure, and relaxing or resizing it with learned potentials"}, "ground_state": {"method": "r²SCAN", "program": "dft", "energy_above_hull_meV_per_atom": 60}, "notes_on_the_results": {"notes": ["By their coarse meshes of k-points, the list's energies can be several meV off.", "Spins are opposed in 2/3 of the Mn3–Mn3 pairs at 2.37 Å and in 2/3 of the Mn4–Mn4 pairs at 2.39 Å.", "This is the lowest state found from 59 collinear starts. The list's distances and energies, per Mn, are from rougher runs with fewer k-points, on the structure relaxed from parallel spins. With the two compared states relaxed and with the full k-points, this state lies 95 meV per Mn below the state that parallel spins led to. Some spins of a parallel start turned over by themselves, so there is no relaxed parallel state to compare with. The list leaves out further states, from −32 up.", "By our own fit to the orders' energies, the couplings compete. So a non-collinear order, which this search leaves out, may be lower.", "In its magnetic order, a distortion strains the crystal by up to 1.0% and shifts atoms by up to 0.07 Å, which is averaged out in the structure that is given."]}}